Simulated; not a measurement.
{"property": "how strain changes a point defect's energies", "host": "SiGe ordered as zinc blende", "formula": "SiGe", "defect": "Ni on a site of Si", "symbol": "Ni_Si", "method": "Plane-wave PAW DFT, in a supercell of 256 sites with one k-point away from Γ, Gaussian smearing of 0.01 eV and no symmetry, at 0 K and without vibrations, dispersion or spin–orbit coupling. Each charge starts from its own lowest site, structure and spin, which a search of many sites, rebonded shapes and random moves had found in r²SCAN and HSE06, without strain. Other low shapes or spins were tried again here, and any that came lower was taken. HSE06 relaxed the atoms to 0.005 eV/Å without strain, and to 0.01 at each strain of the series. DD-r²SCAN and r²SCAN each moved the atoms again, without strain. Each method has its own lattice and elastic constants, and its cutoff's middle is 390 eV in HSE06, 570 eV in DD-r²SCAN and 570 eV in r²SCAN. DD-r²SCAN is a dielectric-dependent global hybrid on r²SCAN, whose 7.7% of exact exchange is the inverse of r²SCAN's optical permittivity. G₀W₀ gives only the slope of the host's gap, on r²SCAN's orbitals and lattice and among 6×6×6 k-points. Each relaxed cell was searched for lower electronic states, with an open shell's net spin held. A strained one starts from the unstrained structure and magnetic order, so another form may come lower under strain. Dipoles come from the stress less the perfect supercell's, averaged over the defect's own symmetry. Charged formation energies have Kumagai and Oba's correction, with r²SCAN's static permittivity and its slope in the strain. Their dipoles take the band edge's own slope, in place of the program's estimated offset.", "known_error": "Against measurements, and as a share of their mean size, HSE06 missed the volumes of 12 dopants in Si, Ge, GaAs and diamond by 20% on average, the pressure shifts of 16 levels in Si, Ge, GaAs and InP by 19%, and the traceless dipoles of 6 defects in Si and diamond by 26%, with every clear sign right. Most of those levels' shifts are largely the band's own. No other host was checked, and so no oxide or nitride.", "definitions": "Strain and stress are positive in tension. The conventional cell's a lies along x and its b in the plane of x and y, and tensors are listed as xx, yy, zz, yz, xz and xy. The elastic dipole is minus the formation energy's slope in the strain, with the atoms' chemical potentials fixed. The relaxation volume is that energy's slope in the pressure, where 1 Å³ is 6.24 meV/GPa. It's the crystal's change of volume at a fixed number of sites. An atom's listed neighbours are only its nearest, and may leave out bonds that are over about a tenth longer. A charged defect's values depend on where its electrons go, and have the Fermi level tied to the valence band's top unless they name the conduction band. Where a strain splits either edge, dipoles and slopes take its mean, while the series takes the highest valence state and the lowest conduction one. Under biaxial strain the crystal is a film on the named plane with a free face, and under uniaxial stress a bar along the named direction with free sides, both by linear elasticity. Slopes are for the printed orientation under each equivalent plane or direction. The series takes at each sign the one that lowers the energy most, as if the defect could turn. Each charge is oriented and turned by itself, so the difference of two charges' printed slopes needn't be a level's.", "notes": ["At the charge 0: The search met a lower arrangement of the same atoms, as another defect or with the host rebuilt, so this one is only metastable.", "At the charge 0: Another spin lay close in the search, so the spin is uncertain.", "At the charge -1: The search's lowest state in HSE06 had three unpaired electrons. A distorted one with a single unpaired electron was chosen by hand instead, as the likelier real state, so it needn't be HSE06's lowest.", "By the search it can also take the charge -2, at which it wasn't strained.", "At a uniaxial strain of -1% in HSE06, the charge 0 may have changed its form, as its energy is 24 meV lower than the stresses account for."], "host_crystal": {"space_group": "F-43m", "a_b_c_Å": {"HSE06": [5.551, 5.551, 5.551], "DD-r²SCAN": [5.538, 5.538, 5.538], "r²SCAN": [5.547, 5.547, 5.547]}, "volume_per_atom_Å3": {"HSE06": 21.38, "DD-r²SCAN": 21.24, "r²SCAN": 21.33}, "bulk_modulus_GPa": {"HSE06": 85, "DD-r²SCAN": 87, "r²SCAN": 84}, "elastic_constants_in_HSE06_GPa": {"C11": 150, "C12": 53, "C44": 76}, "band_gap_eV": {"HSE06": 1.1, "DD-r²SCAN": 1.08, "r²SCAN": 0.77}, "gap_under_pressure_meV_per_GPa": {"HSE06": -17.6, "DD-r²SCAN": -16.5, "r²SCAN": -17.6, "G₀W₀": -11.4}, "dipole_to_add_per_unit_charge_for_the_conduction_band_in_HSE06_eV": [-1.5, -1.5, -1.5, 0.0, 0.0, 0.0]}, "states": [{"charge": 1, "net_spin_μB": 1, "structure_in_HSE06": {"point_group_within_0.04_Å": "-42m", "in_words": "One Ni has 4 Ge at 2.34 Å, and lies on a site of Si, which in the perfect crystal has 4 neighbours at a mean 2.40 Å. The largest moments, in μB, are 0.56 on Ni.", "nearest_atoms_Å": ["Ni 0.00 0.00 0.00", "Ge 1.32 -1.32 -1.42", "Ge -1.32 1.32 -1.42", "Ge -1.32 -1.31 1.42", "Ge 1.31 1.32 1.42"]}, "Bader_charges_and_volumes_in_HSE06": "Ni -0.21 e and 18.0 Å³; the perfect host's Ge -0.29 e and 23.2 Å³; the perfect host's Si +0.29 e and 19.6 Å³", "elastic_dipole_eV": {"HSE06": [-4.6, -4.6, 2.4, 0.0, 0.0, 0.0], "DD-r²SCAN": [-4.6, -4.6, 2.1, 0.0, 0.0, 0.0], "r²SCAN": [-4.5, -4.5, 1.9, 0.0, 0.0, 0.0]}, "relaxation_volume_Å3": {"HSE06": -4.2, "DD-r²SCAN": -4.4, "r²SCAN": -4.5}, "relaxation_volume_with_the_Fermi_level_at_the_conduction_band_Å3": {"HSE06": -7.0, "DD-r²SCAN": -7.1, "r²SCAN": -7.3}, "slopes_of_the_formation_energy": {"meV_per_%_of_biaxial_strain": {"(0 0 1)": {"HSE06": 108, "DD-r²SCAN": 107, "r²SCAN": 102}, "(0 1 0), (1 0 0)": {"HSE06": -11, "DD-r²SCAN": -7, "r²SCAN": -5}}, "meV_per_%_of_strain_under_uniaxial_stress": {"[1 1 0], [1 -1 0]": {"HSE06": 52, "DD-r²SCAN": 52, "r²SCAN": 49}, "[1 0 -1], [0 1 1], [0 1 -1], [1 0 1]": {"HSE06": -5, "DD-r²SCAN": -3, "r²SCAN": -3}}}}, {"charge": 0, "net_spin_μB": 2, "structure_in_HSE06": {"point_group_within_0.04_Å": "-42m", "in_words": "One Ni has 4 Ge at 2.34 Å, and lies on a site of Si, which in the perfect crystal has 4 neighbours at a mean 2.40 Å. The largest moments, in μB, are 0.94 on Ni, 0.11 on Ge, 0.11 on Ge and 0.11 on Ge.", "nearest_atoms_Å": ["Ni 0.00 0.00 0.00", "Ge 1.38 -1.28 -1.39", "Ge -1.38 1.28 -1.39", "Ge -1.39 -1.29 1.38", "Ge 1.38 1.29 1.38"]}, "Bader_charges_and_volumes_in_HSE06": "Ni -0.14 e and 17.6 Å³", "elastic_dipole_eV": {"HSE06": [0.1, -6.3, 0.1, 0.0, 0.0, 0.0], "DD-r²SCAN": [-0.1, -6.5, -0.1, 0.0, 0.0, 0.0], "r²SCAN": [-0.3, -6.4, -0.3, 0.0, 0.0, 0.0]}, "relaxation_volume_Å3": {"HSE06": -3.8, "DD-r²SCAN": -4.2, "r²SCAN": -4.4}, "slopes_of_the_formation_energy": {"meV_per_%_of_biaxial_strain": {"(0 0 1), (1 0 0)": {"HSE06": 63, "DD-r²SCAN": 65, "r²SCAN": 65}, "(0 1 0)": {"HSE06": -48, "DD-r²SCAN": -43, "r²SCAN": -39}}, "meV_per_%_of_strain_under_uniaxial_stress": {"[1 1 0], [1 -1 0], [0 1 1], [0 1 -1]": {"HSE06": 30, "DD-r²SCAN": 32, "r²SCAN": 31}, "[1 0 -1], [1 0 1]": {"HSE06": -23, "DD-r²SCAN": -21, "r²SCAN": -19}}}}, {"charge": -1, "net_spin_μB": 1, "structure_in_HSE06": {"point_group_within_0.04_Å": "mm2", "in_words": "One Ni has 4 Ge at 2.30 to 2.36 Å, and lies 0.21 Å from a site of Si, which in the perfect crystal has 4 neighbours at a mean 2.40 Å. The largest moments, in μB, are 0.89 on Ni.", "nearest_atoms_Å": ["Ni 0.00 0.00 0.00", "Ge -1.01 1.46 -1.46", "Ge -1.01 -1.46 1.46", "Ge 1.43 -1.33 -1.32", "Ge 1.43 1.32 1.33"]}, "Bader_charges_and_volumes_in_HSE06": "Ni -0.06 e and 16.9 Å³", "elastic_dipole_eV": {"HSE06": [-8.7, 1.3, 1.3, -3.3, 0.0, 0.0], "DD-r²SCAN": [-9.0, 0.7, 0.7, -3.7, 0.0, 0.0], "r²SCAN": [-8.9, 0.4, 0.4, -3.8, 0.0, 0.0]}, "relaxation_volume_Å3": {"HSE06": -3.8, "DD-r²SCAN": -4.7, "r²SCAN": -5.1}, "relaxation_volume_with_the_Fermi_level_at_the_conduction_band_Å3": {"HSE06": -1.0, "DD-r²SCAN": -2.0, "r²SCAN": -2.3}, "slopes_of_the_formation_energy": {"meV_per_%_of_biaxial_strain": {"(0 0 1), (0 1 0)": {"HSE06": 84, "DD-r²SCAN": 88, "r²SCAN": 88}, "(1 0 0)": {"HSE06": -89, "DD-r²SCAN": -78, "r²SCAN": -70}}, "meV_per_%_of_strain_under_uniaxial_stress": {"[1 1 0], [1 -1 0], [1 0 -1], [1 0 1]": {"HSE06": 40, "DD-r²SCAN": 42, "r²SCAN": 42}, "[0 1 1]": {"HSE06": -8, "DD-r²SCAN": 0, "r²SCAN": 5}, "[0 1 -1]": {"HSE06": -77, "DD-r²SCAN": -75, "r²SCAN": -73}}}}], "levels": [{"transition": "(+1/0)", "above_the_valence_band_eV": {"HSE06": 0.05, "DD-r²SCAN": 0.08, "r²SCAN": 0.01}, "growth_of_its_distance_from_the_valence_band_meV_per_GPa": {"HSE06": 2, "DD-r²SCAN": 2, "r²SCAN": 0}, "growth_of_its_distance_from_the_conduction_band_meV_per_GPa": {"HSE06": -20, "DD-r²SCAN": -18, "r²SCAN": -18}}, {"transition": "(0/-1)", "above_the_valence_band_eV": {"HSE06": 0.38, "DD-r²SCAN": 0.47, "r²SCAN": 0.38}, "growth_of_its_distance_from_the_valence_band_meV_per_GPa": {"HSE06": 0, "DD-r²SCAN": -3, "r²SCAN": -5}, "growth_of_its_distance_from_the_conduction_band_meV_per_GPa": {"HSE06": -18, "DD-r²SCAN": -13, "r²SCAN": -13}}], "agreement_of_the_methods": "Each of the defect's volumes and slopes has 3 methods. Of the 20 that aren't close to zero, they differ on the sign of 1 (the uniaxial slope for the charge -1 on [0 1 1]), and their range is a median 11% of the largest size. They agree on the order of the charges' volumes.", "series_in_HSE06": {"hydrostatic_pressure": {"volume_change_%": [-1.5, 0.0, 1.5], "pressure_GPa": [1.32, 0.0, -1.23], "band_gap_eV": [1.074, 1.096, 1.118], "charge_+1": {"change_in_formation_energy_meV": [-36, 0, 32], "the_same_at_the_conduction_band_meV": [-58, 0, 53], "mean_distance_from_Ni_to_its_4_nearest_Ge_Å": [2.328, 2.343, 2.358]}, "charge_0": {"change_in_formation_energy_meV": [-32, 0, 28], "mean_distance_from_Ni_to_its_4_nearest_Ge_Å": [2.325, 2.339, 2.353]}, "charge_-1": {"change_in_formation_energy_meV": [-34, 0, 27], "mean_distance_from_Ni_to_its_4_nearest_Ge_Å": [2.315, 2.33, 2.345]}, "(+1/0)_above_the_valence_band_eV": [0.057, 0.053, 0.05], "(0/-1)_above_the_valence_band_eV": [0.377, 0.378, 0.377]}, "biaxial_strain_on_(0 0 1)_unless_another_is_named": {"strain_%": [-2.0, -1.0, 0.0, 1.0, 2.0], "stress_GPa": [-3.53, -1.71, 0.0, 1.6, 3.09], "volume_change_per_unit_strain": 1.29, "band_gap_eV": [0.855, 0.977, 1.096, 0.923, 0.755], "rise_of_the_valence_top_beyond_its_mean_slope_meV": [99, 47, 0, 88, 174], "what_spin–orbit_coupling_would_add_to_that_rise_meV": [1, 0, 0, -29, -40], "charge_+1": {"plane": ["(0 0 1)", "(0 0 1)", null, "(0 1 0)", "(0 1 0)"], "change_in_formation_energy_meV": [-172, -74, 0, 70, 122], "the_same_at_the_conduction_band_meV": [-413, -194, 0, -103, -219], "mean_distance_from_Ni_to_its_4_nearest_Ge_Å": [2.318, 2.33, 2.343, 2.356, 2.371]}, "charge_0": {"plane": ["(0 0 1)", "(0 0 1)", null, "(0 1 0)", "(0 1 0)"], "change_in_formation_energy_meV": [-176, -73, 0, -50, -104], "mean_distance_from_Ni_to_its_4_nearest_Ge_Å": [2.32, 2.327, 2.339, 2.351, 2.363]}, "charge_-1": {"plane": ["(0 0 1)", "(0 0 1)", null, "(1 0 0)", "(1 0 0)"], "change_in_formation_energy_meV": [-324, -145, 0, -178, -355], "mean_distance_from_Ni_to_its_4_nearest_Ge_Å": [2.301, 2.316, 2.33, 2.343, 2.355]}, "(+1/0)_above_the_valence_band_eV": [0.049, 0.055, 0.053, -0.067, -0.173], "notes": ["At +1% and +2%, (+1/0) lies in the valence band, so the charge +1 isn't stable in the gap there, though the supercell holds it."], "(0/-1)_above_the_valence_band_eV": [0.23, 0.306, 0.378, 0.25, 0.127]}, "uniaxial_stress_along_[1 1 0]_unless_another_is_named": {"strain_%": [-1.0, 0.0, 1.0], "stress_GPa": [-1.62, 0.0, 1.55], "volume_change_per_unit_strain": 0.62, "band_gap_eV": [0.991, 1.096, 1.006], "rise_of_the_valence_top_beyond_its_mean_slope_meV": [71, 0, 42], "what_spin–orbit_coupling_would_add_to_that_rise_meV": [-24, 0, -8], "charge_+1": {"direction": ["[1 1 0]", null, "[1 0 -1]"], "change_in_formation_energy_meV": [13, 0, 0], "the_same_at_the_conduction_band_meV": [-92, 0, -90], "mean_distance_from_Ni_to_its_4_nearest_Ge_Å": [2.337, 2.343, 2.35]}, "charge_0": {"direction": ["[1 1 0]", null, "[1 0 -1]"], "change_in_formation_energy_meV": [-84, 0, -24], "mean_distance_from_Ni_to_its_4_nearest_Ge_Å": [2.335, 2.339, 2.345]}, "charge_-1": {"direction": ["[1 1 0]", null, "[0 1 -1]"], "change_in_formation_energy_meV": [-135, 0, -117], "mean_distance_from_Ni_to_its_4_nearest_Ge_Å": [2.325, 2.33, 2.335]}, "(+1/0)_above_the_valence_band_eV": [-0.043, 0.053, 0.029], "notes": ["At -1%, (+1/0) lies in the valence band, so the charge +1 isn't stable in the gap there, though the supercell holds it."], "(0/-1)_above_the_valence_band_eV": [0.326, 0.378, 0.285]}}, "run_times": ["HSE06 relaxation and search for lower states of the perfect supercell, in the DFT code (256 atoms): 55 s on one H200.", "HSE06 relaxation and search for lower states, in the DFT code, 3 runs (256 atoms): 4,349 to 12,165 s each on 32 vCPUs (AMD EPYC, AMD EPYC 9755).", "HSE06 relaxations and searches for lower states under strain of the perfect supercell, in the DFT code, 5 runs (256 atoms): 92 to 180 s each on one H200.", "HSE06 relaxations and searches for lower states under strain of the perfect supercell, in the DFT code, 2 runs (256 atoms): 103 to 205 s each on one H100.", "HSE06 relaxations and searches for lower states under strain, in the DFT code, 2 runs (256 atoms): 16,159 to 28,084 s each on 32 vCPUs (AMD EPYC).", "HSE06 relaxation and search for lower states, in the DFT code, 2 runs (256 atoms): 96 to 173 s each on one H100.", "r²SCAN relaxation and search for lower states of the perfect supercell, in the DFT code (256 atoms): 176 s on 32 vCPUs (AMD EPYC).", "r²SCAN relaxation, in the DFT code, 4 runs (256 atoms): 273 to 3,470 s each on 32 vCPUs (AMD EPYC, Intel Xeon).", "r²SCAN relaxation, in the DFT code (256 atoms): 1,433 s on 16 vCPUs (Intel Xeon).", "HSE06 relaxation, in the DFT code (256 atoms): 1,564 s on 32 vCPUs (AMD EPYC).", "HSE06 relaxation, in the DFT code (256 atoms): 783 s on 16 vCPUs (AMD EPYC).", "HSE06 relaxations and searches for lower states under strain, in the DFT code (256 atoms): 701 s on one H100.", "DD-r²SCAN relaxation and search for lower states of the perfect supercell, in the DFT code (256 atoms): 102 s on one H200.", "DD-r²SCAN relaxation and search for lower states, in the DFT code, 3 runs (256 atoms): 131 to 182 s each on one H100.", "r²SCAN relaxation and search for lower states, in the DFT code, 3 runs (256 atoms): 427 to 927 s each on 32 vCPUs (AMD EPYC, AMD EPYC 9755)."]}